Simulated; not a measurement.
{"property": "how strain changes a point defect's energies", "host": "germanium", "formula": "Ge", "defect": "N on a site of Ge paired with Sn on a site of Ge", "symbol": "N_Ge–Sn_Ge", "method": "Plane-wave PAW DFT, in a supercell of 256 sites with one k-point away from Γ, Gaussian smearing of 0.01 eV and no symmetry, at 0 K and without vibrations, dispersion or spin–orbit coupling. Each charge starts from its own lowest site, structure and spin, which a search of many sites, rebonded shapes and random moves had found in r²SCAN and HSE06, without strain and with an older build. HSE06 relaxed the atoms to 0.005 eV/Å without strain, and to 0.01 at each strain of the series. DD-r²SCAN and r²SCAN each moved the atoms again, without strain. Each method has its own lattice and elastic constants, and its cutoff's middle is 510 eV in HSE06, 570 eV in DD-r²SCAN and 570 eV in r²SCAN. DD-r²SCAN is a dielectric-dependent global hybrid on r²SCAN, whose 5.8% of exact exchange is the inverse of r²SCAN's optical permittivity. Each relaxed cell was searched for lower electronic states, with an open shell's net spin held. A strained one starts from the unstrained structure and magnetic order, so another form may come lower under strain. Dipoles come from the stress less the perfect supercell's, averaged over the defect's own symmetry. Charged formation energies have Kumagai and Oba's correction, with r²SCAN's static permittivity and its slope in the strain. Their dipoles take the band edge's own slope, in place of the program's estimated offset.", "known_error": "Against measurements, and as a share of their mean size, HSE06 missed the volumes of 12 dopants in Si, Ge, GaAs and diamond by 20% on average, the pressure shifts of 16 levels in Si, Ge, GaAs and InP by 19%, and the traceless dipoles of 6 defects in Si and diamond by 26%, with every clear sign right. Most of those levels' shifts are largely the band's own. No other host was checked, and so no oxide or nitride.", "definitions": "Strain and stress are positive in tension. The conventional cell's a lies along x and its b in the plane of x and y, and tensors are listed as xx, yy, zz, yz, xz and xy. The elastic dipole is minus the formation energy's slope in the strain, with the atoms' chemical potentials fixed. The relaxation volume is that energy's slope in the pressure, where 1 Å³ is 6.24 meV/GPa. It's the crystal's change of volume at a fixed number of sites. An atom's listed neighbours are only its nearest, and may leave out bonds that are over about a tenth longer. A charged defect's values depend on where its electrons go, and have the Fermi level tied to the valence band's top unless they name the conduction band. Where a strain splits either edge, dipoles and slopes take its mean, while the series takes the highest valence state and the lowest conduction one. Germanium's gap and conduction edge are taken at L, as in the real crystal, though a method can put Γ lower. Under biaxial strain the crystal is a film on the named plane with a free face, and under uniaxial stress a bar along the named direction with free sides, both by linear elasticity. Slopes are for the printed orientation under each equivalent plane or direction. The series takes at each sign the one that lowers the energy most, as if the defect could turn. Each charge is oriented and turned by itself, so the difference of two charges' printed slopes needn't be a level's.", "notes": ["In this host relaxation volumes, and the slopes that follow from them, depend on the supercell's size. In r²SCAN a larger supercell changed 9 of 13 tested states' relaxation volumes in this host by 12 to 36%.", "At a biaxial strain of -2% in HSE06, the charge -1 may have changed its form, as an atom moved 0.35 Å."], "host_crystal": {"space_group": "Fd-3m", "a_b_c_Å": {"HSE06": [5.686, 5.686, 5.686], "DD-r²SCAN": [5.667, 5.667, 5.667], "r²SCAN": [5.676, 5.676, 5.676]}, "volume_per_atom_Å3": {"HSE06": 22.98, "DD-r²SCAN": 22.75, "r²SCAN": 22.86}, "bulk_modulus_GPa": {"HSE06": 72, "DD-r²SCAN": 74, "r²SCAN": 72}, "elastic_constants_in_HSE06_GPa": {"C11": 128, "C12": 44, "C44": 68}, "band_gap_eV": {"HSE06": 0.74, "DD-r²SCAN": 0.67, "r²SCAN": 0.43}, "gap_under_pressure_meV_per_GPa": {"HSE06": 51.2, "DD-r²SCAN": 48.4, "r²SCAN": 46.5}, "dipole_to_add_per_unit_charge_for_the_conduction_band_in_HSE06_eV": [3.7, 3.7, 3.7, 0.0, 0.0, 0.0]}, "states": [{"charge": 1, "net_spin_μB": 0, "structure_in_HSE06": {"point_group_within_0.04_Å": "3m", "in_words": "One Sn has 1 N at 2.30 Å and 3 Ge at 2.65 Å, and lies 0.31 Å from a site of Ge, which in the perfect crystal has 4 neighbours at a mean 2.46 Å. One N has 3 Ge at 2.10 Å and 1 Sn at 2.30 Å, and lies on a site of Ge, which in the perfect crystal has 4 neighbours at a mean 2.46 Å. The host's other largest moves are Ge by 0.32 Å, Ge by 0.32 Å and Ge by 0.32 Å.", "nearest_atoms_Å": ["Sn -0.66 0.66 -0.66", "N 0.66 -0.66 0.66", "Ge -0.62 -1.84 1.84", "Ge 1.84 0.62 1.84", "Ge 1.84 -1.84 -0.62", "Ge -2.28 -0.68 -2.28", "Ge 0.68 2.28 -2.28", "Ge -2.28 2.28 0.68"]}, "Bader_charges_and_volumes_in_HSE06": "Sn +0.64 e and 25.8 Å³; N -1.45 e and 15.7 Å³", "elastic_dipole_eV": {"HSE06": [-6.9, -6.9, -6.9, -0.3, 0.3, -0.3], "DD-r²SCAN": [-6.3, -6.3, -6.3, -0.2, 0.2, -0.2], "r²SCAN": [-6.0, -6.0, -6.0, -0.2, 0.2, -0.2]}, "relaxation_volume_Å3": {"HSE06": -15.3, "DD-r²SCAN": -13.7, "r²SCAN": -13.3}, "relaxation_volume_with_the_Fermi_level_at_the_conduction_band_Å3": {"HSE06": -7.1, "DD-r²SCAN": -5.9, "r²SCAN": -5.9}, "slopes_of_the_formation_energy": {"meV_per_%_of_biaxial_strain": {"(0 0 1), (0 1 0), (1 0 0)": {"HSE06": 90, "DD-r²SCAN": 82, "r²SCAN": 78}}, "meV_per_%_of_strain_under_uniaxial_stress": {"[1 1 0], [1 0 -1], [0 1 1]": {"HSE06": 47, "DD-r²SCAN": 43, "r²SCAN": 40}, "[1 -1 0], [1 0 1], [0 1 -1]": {"HSE06": 41, "DD-r²SCAN": 38, "r²SCAN": 36}}}}, {"charge": 0, "net_spin_μB": 1, "structure_in_HSE06": {"point_group_within_0.04_Å": "3m", "in_words": "One Sn has 1 N at 2.29 Å and 3 Ge at 2.64 Å, and lies 0.33 Å from a site of Ge, which in the perfect crystal has 4 neighbours at a mean 2.46 Å. One N has 3 Ge at 2.10 Å and 1 Sn at 2.29 Å, and lies 0.15 Å from a site of Ge, which in the perfect crystal has 4 neighbours at a mean 2.46 Å. The host's other largest moves are Ge by 0.31 Å, Ge by 0.31 Å and Ge by 0.31 Å.", "nearest_atoms_Å": ["Sn -0.66 -0.66 0.66", "N 0.66 0.66 -0.66", "Ge 1.83 -0.64 -1.83", "Ge -0.64 1.83 -1.83", "Ge 1.83 1.83 0.64", "Ge -2.28 -2.28 -0.66", "Ge -2.28 0.66 2.28", "Ge 0.66 -2.28 2.28"]}, "Bader_charges_and_volumes_in_HSE06": "Sn +0.63 e and 25.7 Å³; N -1.40 e and 15.4 Å³", "elastic_dipole_eV": {"HSE06": [-5.9, -5.9, -5.9, 0.1, 0.1, -0.1], "DD-r²SCAN": [-5.4, -5.4, -5.4, 0.2, 0.2, -0.2], "r²SCAN": [-5.1, -5.1, -5.1, 0.2, 0.2, -0.2]}, "relaxation_volume_Å3": {"HSE06": -13.2, "DD-r²SCAN": -11.7, "r²SCAN": -11.3}, "slopes_of_the_formation_energy": {"meV_per_%_of_biaxial_strain": {"(0 0 1), (0 1 0), (1 0 0)": {"HSE06": 78, "DD-r²SCAN": 70, "r²SCAN": 66}}, "meV_per_%_of_strain_under_uniaxial_stress": {"[1 1 0], [1 0 -1], [0 1 -1]": {"HSE06": 39, "DD-r²SCAN": 36, "r²SCAN": 34}, "[1 -1 0], [0 1 1], [1 0 1]": {"HSE06": 37, "DD-r²SCAN": 33, "r²SCAN": 31}}}}, {"charge": -1, "net_spin_μB": 0, "structure_in_HSE06": {"point_group_within_0.04_Å": "m", "in_words": "One Sn has 1 N at 2.13 Å and 3 Ge at 2.64 to 2.67 Å, and lies 0.45 Å from a site of Ge, which in the perfect crystal has 4 neighbours at a mean 2.46 Å. One N has 2 Ge at 1.90 Å and 1 Sn at 2.13 Å, and lies 0.90 Å from a site of Ge, which in the perfect crystal has 4 neighbours at a mean 2.46 Å. The host's other largest moves are Ge by 0.34 Å and Ge by 0.34 Å.", "nearest_atoms_Å": ["Sn 0.39 0.39 0.91", "N -0.39 -0.39 -0.91", "Ge 0.49 -1.91 -1.64", "Ge -1.91 0.49 -1.64", "Ge 2.06 2.06 -0.28", "Ge 2.00 -0.91 2.60", "Ge -0.91 2.00 2.60"]}, "Bader_charges_and_volumes_in_HSE06": "Sn +0.80 e and 24.0 Å³; N -1.54 e and 15.6 Å³", "elastic_dipole_eV": {"HSE06": [-6.3, -6.3, -0.9, -6.5, -6.5, 3.9], "DD-r²SCAN": [-6.1, -6.1, -0.4, -6.4, -6.4, 3.5], "r²SCAN": [-5.8, -5.8, -0.2, -6.2, -6.2, 3.3]}, "relaxation_volume_Å3": {"HSE06": -10.0, "DD-r²SCAN": -9.1, "r²SCAN": -8.9}, "relaxation_volume_with_the_Fermi_level_at_the_conduction_band_Å3": {"HSE06": -18.2, "DD-r²SCAN": -16.8, "r²SCAN": -16.3}, "slopes_of_the_formation_energy": {"meV_per_%_of_biaxial_strain": {"(0 0 1)": {"HSE06": 119, "DD-r²SCAN": 119, "r²SCAN": 115}, "(0 1 0), (1 0 0)": {"HSE06": 29, "DD-r²SCAN": 22, "r²SCAN": 20}}, "meV_per_%_of_strain_under_uniaxial_stress": {"[1 1 0]": {"HSE06": 19, "DD-r²SCAN": 22, "r²SCAN": 23}, "[1 -1 0]": {"HSE06": 98, "DD-r²SCAN": 94, "r²SCAN": 90}, "[1 0 -1], [0 1 -1]": {"HSE06": -52, "DD-r²SCAN": -54, "r²SCAN": -53}, "[0 1 1], [1 0 1]": {"HSE06": 80, "DD-r²SCAN": 76, "r²SCAN": 73}}}}], "levels": [{"transition": "(+1/0)", "above_the_valence_band_eV": {"HSE06": 0.28, "DD-r²SCAN": 0.17, "r²SCAN": 0.03}, "growth_of_its_distance_from_the_valence_band_meV_per_GPa": {"HSE06": 13, "DD-r²SCAN": 12, "r²SCAN": 12}, "growth_of_its_distance_from_the_conduction_band_meV_per_GPa": {"HSE06": 38, "DD-r²SCAN": 36, "r²SCAN": 34}}, {"transition": "(0/-1)", "above_the_valence_band_eV": {"HSE06": 0.46, "DD-r²SCAN": 0.4, "r²SCAN": 0.31}, "growth_of_its_distance_from_the_valence_band_meV_per_GPa": {"HSE06": 20, "DD-r²SCAN": 16, "r²SCAN": 15}, "growth_of_its_distance_from_the_conduction_band_meV_per_GPa": {"HSE06": 31, "DD-r²SCAN": 32, "r²SCAN": 31}}], "agreement_of_the_methods": "Each of the defect's volumes and slopes has 3 methods. Of the 21 that aren't close to zero, they agree on every sign, and their range is a median 12% of the largest size. They agree on the order of the charges' volumes.", "series_in_HSE06": {"hydrostatic_pressure": {"volume_change_%": [-1.5, 0.0, 1.5], "pressure_GPa": [1.12, 0.0, -1.04], "band_gap_eV": [0.796, 0.74, 0.686], "charge_+1": {"change_in_formation_energy_meV": [-106, 0, 101], "the_same_at_the_conduction_band_meV": [-50, 0, 46], "mean_distance_from_Sn_to_its_1_nearest_N_Å": [2.288, 2.299, 2.311], "mean_distance_from_N_to_its_3_nearest_Ge_Å": [2.084, 2.096, 2.107]}, "charge_0": {"change_in_formation_energy_meV": [-93, 0, 86], "mean_distance_from_Sn_to_its_1_nearest_N_Å": [2.276, 2.287, 2.296], "mean_distance_from_N_to_its_3_nearest_Ge_Å": [2.09, 2.101, 2.113]}, "charge_-1": {"change_in_formation_energy_meV": [-73, 0, 63], "mean_distance_from_Sn_to_its_1_nearest_N_Å": [2.125, 2.132, 2.139], "mean_distance_from_N_to_its_2_nearest_Ge_Å": [1.894, 1.9, 1.906]}, "(+1/0)_above_the_valence_band_eV": [0.29, 0.277, 0.262], "(0/-1)_above_the_valence_band_eV": [0.483, 0.463, 0.441]}, "biaxial_strain_on_(0 0 1)_unless_another_is_named": {"strain_%": [-2.0, -1.0, 0.0, 1.0, 2.0], "stress_GPa": [-3.05, -1.47, 0.0, 1.36, 2.62], "volume_change_per_unit_strain": 1.3, "band_gap_eV": [0.714, 0.735, 0.74, 0.598, 0.45], "rise_of_the_valence_top_beyond_its_mean_slope_meV": [102, 49, 0, 90, 178], "what_spin–orbit_coupling_would_add_to_that_rise_meV": [1, 1, 0, -35, -53], "charge_+1": {"change_in_formation_energy_meV": [-102, -48, 0, 175, 335], "the_same_at_the_conduction_band_meV": [-128, -53, 0, 32, 45], "mean_distance_from_Sn_to_its_1_nearest_N_Å": [2.279, 2.289, 2.299, 2.31, 2.32], "mean_distance_from_N_to_its_3_nearest_Ge_Å": [2.077, 2.086, 2.096, 2.105, 2.115]}, "charge_0": {"change_in_formation_energy_meV": [-191, -86, 0, 70, 124], "mean_distance_from_Sn_to_its_1_nearest_N_Å": [2.269, 2.278, 2.287, 2.295, 2.306], "mean_distance_from_N_to_its_3_nearest_Ge_Å": [2.08, 2.091, 2.101, 2.111, 2.12]}, "charge_-1": {"plane": ["(0 0 1)", "(0 0 1)", null, "(0 1 0)", "(0 1 0)"], "change_in_formation_energy_meV": [-455, -196, 0, -70, -153], "mean_distance_from_Sn_to_its_1_nearest_N_Å": [2.154, 2.143, 2.132, 2.143, 2.154], "mean_distance_from_N_to_its_2_nearest_Ge_Å": [1.869, 1.882, 1.9, 1.902, 1.904]}, "(+1/0)_above_the_valence_band_eV": [0.188, 0.238, 0.277, 0.172, 0.066], "(0/-1)_above_the_valence_band_eV": [0.199, 0.354, 0.463, 0.324, 0.186]}, "uniaxial_stress_along_[1 1 0]_unless_another_is_named": {"strain_%": [-1.0, 0.0, 1.0], "stress_GPa": [-1.42, 0.0, 1.35], "volume_change_per_unit_strain": 0.64, "band_gap_eV": [0.639, 0.74, 0.615], "rise_of_the_valence_top_beyond_its_mean_slope_meV": [68, 0, 43], "what_spin–orbit_coupling_would_add_to_that_rise_meV": [-26, 0, -11], "charge_+1": {"direction": ["[1 1 0]", null, "[1 -1 0]"], "change_in_formation_energy_meV": [18, 0, 82], "the_same_at_the_conduction_band_meV": [-83, 0, -43], "mean_distance_from_Sn_to_its_1_nearest_N_Å": [2.3, 2.299, 2.311], "mean_distance_from_N_to_its_3_nearest_Ge_Å": [2.089, 2.096, 2.098]}, "charge_0": {"direction": ["[1 1 0]", null, "[1 -1 0]"], "change_in_formation_energy_meV": [-44, 0, 30], "mean_distance_from_Sn_to_its_1_nearest_N_Å": [2.274, 2.287, 2.281], "mean_distance_from_N_to_its_3_nearest_Ge_Å": [2.1, 2.101, 2.11]}, "charge_-1": {"direction": ["[1 -1 0]", null, "[1 0 -1]"], "change_in_formation_energy_meV": [-170, 0, -101], "mean_distance_from_Sn_to_its_1_nearest_N_Å": [2.129, 2.132, 2.134], "mean_distance_from_N_to_its_2_nearest_Ge_Å": [1.893, 1.9, 1.9]}, "(+1/0)_above_the_valence_band_eV": [0.214, 0.277, 0.225], "(0/-1)_above_the_valence_band_eV": [0.337, 0.463, 0.332]}}, "run_times": ["HSE06 relaxation and search for lower states of the perfect supercell, in the DFT code (256 atoms): 115 s on one H200.", "HSE06 relaxation and search for lower states, in the DFT code, 3 runs (256 atoms): 129 to 159 s each on one H100.", "HSE06 relaxations and searches for lower states under strain of the perfect supercell, in the DFT code, 2 runs (256 atoms): 223 to 445 s each on one H100.", "HSE06 relaxations and searches for lower states under strain of the perfect supercell, in the DFT code, 4 runs (256 atoms): 217 to 415 s each on one H200.", "HSE06 relaxations and searches for lower states under strain, in the DFT code, 3 runs (256 atoms): 978 to 1,122 s each on one H100.", "DD-r²SCAN relaxation and search for lower states of the perfect supercell, in the DFT code (256 atoms): 132 s on one H200.", "DD-r²SCAN relaxation and search for lower states, in the DFT code, 3 runs (256 atoms): 155 to 254 s each on one H100.", "r²SCAN relaxation and search for lower states of the perfect supercell, in the DFT code (256 atoms): 295 s on 32 vCPUs (AMD EPYC).", "r²SCAN relaxation and search for lower states, in the DFT code, 3 runs (256 atoms): 716 to 1,334 s each on 32 vCPUs (AMD EPYC 9755, Intel Xeon 6975P-C)."]}